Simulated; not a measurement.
{"formula": "V10Si6C", "space_group": "P-31m", "property": "magnetic ground state among collinear orders", "method": {"name": "r²SCAN", "program": "dft", "known_error": "On metals of V to Ni other than oxides and halides in our tests, it told rightly whether a magnet has a net moment or is an antiferromagnet in 82 of 96, made strong magnets' net moments 14% too large on average, and gave moments to 13 of 22 that have no magnetic order. Its competing phases and elements may have used one too. Put on one zero, their energies agreed within 0.13 meV per atom in nine of ten, but about one magnetic run in fifty ended in another state."}, "notes": ["The moments are spins alone, and a site's is that within a sphere whose radius is about 0.4 of its atom's shortest bond.", "A label such as V1 counts that element's sites, in the structure's order.", "The polarisation is averaged over about 0.1 eV."], "caution": "Some of these results are doubtful; see the notes after them.", "structure": {"cell": {"a": 7.1, "c": 4.791}, "sites": [["V", "2c", "1/3", "2/3", 0], ["V", "2d", "1/3", "2/3", 0.5], ["V", "6k", 0.2377, 0, 0.2456], ["Si", "6k", 0.4016, 0, 0.7428], ["C", "1a", 0, 0, 0]], "relaxed_in": "r²SCAN", "starting_structure": "a guess, made by putting other elements into another crystal's structure, and relaxing or resizing it with learned potentials"}, "values": {"magnetic_order": "ferromagnetic", "kind_of_order_is_decided_in_this_method": false, "net_moment_μB_per_formula_unit": 0.66, "magnetisation_T": 0.037, "site_moments_μB": {"V1": -0.04, "V2": 0.04, "V3": 0.09}, "spin_polarisation_at_fermi_level_percent": 12, "list_of_orders": [{"order": "parallel spins", "energy_meV_per_magnetic_atom": -1.2}, {"order": "no moments", "energy_meV_per_magnetic_atom": 0}]}, "ground_state": {"method": "r²SCAN", "program": "dft", "energy_above_hull_meV_per_atom": 0}, "notes_on_the_results": {"notes": ["By their coarse meshes of k-points, the list's energies can be several meV off.", "The magnetic order is undecided, since the lowest states are too close to rank with confidence. One of them has no moments, and the values are for another. DFT often gives a metal weak moments that the real one lacks, so this one's may not be real.", "This is the lowest state found from eight collinear starts. The list's distances and energies, per magnetic atom, are from rougher runs with fewer k-points, on the structure relaxed from parallel spins. With the full k-points, and relaxed only where that promised a gain, the best other state lies 0.4 meV per magnetic atom higher. The atoms that count as magnetic here are 3/5 of the V."]}}